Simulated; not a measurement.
{"subject": "Diffusion of Mg along the Σ11 (113)[1-10] symmetric tilt boundary of Ir (fcc)", "series": ["Solutes and the host's own atoms diffusing along the Σ11 (113)[1-10] symmetric tilt boundary of Ir (fcc), in which the moving element changes", "Diffusion of Mg along grain boundaries of Ir (fcc), in which the boundary changes", "Diffusion of Mg along the Σ11 (113)[1-10] symmetric tilt boundary of metals, in which the host changes"], "method": "Plane-wave PAW r²SCAN, at a cutoff of 570 eV, with no spin–orbit coupling, zero-point energy, tunnelling or entropy. The periodic cell has 154 sites and one defect, 9.0 Å from its images. Its size is fixed, as are the atoms at its second boundary, 12.9 Å away. The perfect crystal's cell has 108 sites, and meshes that are about as dense. A learned potential proposed the defect's forms and the hops between them, some of several atoms at once, within about 4.5 Å of the boundary. An optimiser of ours then relaxed on r²SCAN's forces the forms that might be lowest, and the forms and saddles of the lowest routes, aiming at 0.03 eV/Å, on 4 k-points and with a Gaussian smearing of 0.25 eV. Those runs had no spin. It passed by those of the host's hops that the potential, corrected by the case's DFT results, put about 0.3 eV or more under their route's top. Hops in which atoms pass from site to site in a ring round the cell were left out. Each relaxed hop was traced from end to end, in steps that move no atom by more than about 1 Å, so a short one may have no points but its ends and its top. No frequencies were calculated. Each energy is a single point on 28 k-points, with a search for lower electronic states, extrapolated from a smearing of 0.15 eV. There the program solves a few k-points and interpolates to the rest, and the search's trials take a coarser mesh. The other methods are such single points on r²SCAN's deciding structures, on 28 k-points, scaled to their own volume of Ir: PBEsol (330 eV, lengths × 0.9959) and RPBE (330 eV, lengths × 1.011). Lengths, charges and moments are r²SCAN's. A route is a chain of hops that carries Mg on without end, at least partly along the named direction, and its migration barrier is its highest point over that defect's lowest form. A guest and its vacancy or extra atom travel together, within about half the cell's width, so routes on which they part are left out. Each activation energy counts from the lowest state in its own cell, so where the boundary binds the mover it can have a higher one than the crystal and still carry more. An activation energy adds the cost of forming that defect from the lowest state of Mg in the same cell, with the host's atoms taken from or given to the perfect crystal.", "known_errors": "In random cases without a gap, a second search, twice as hard and on another potential, changed the easiest direction's value by 0.03 eV on average (2% of the mean value), and by over 0.1 eV in 4 of 32, and the other direction's by 0.02 eV on average (1% of the mean value), and by over 0.1 eV in 3 of 32. In tests, mostly of metals' grain boundaries, a new search in a cell of about twice the area changed the easiest direction's value by 0.15 eV on average (8% of the mean value), and by over 0.1 eV in 7 of 12, and the other direction's by 0.13 eV on average (6% of the mean value), and by over 0.1 eV in 3 of 11. One ordered boundary or interface at 0 K isn't a real one, which is more disordered and has many routes.", "lab_check": "This sort missed its lab check, of activation energies in metals. Differences between guests in one metal were off by 0.41 eV, or 148% of their measured size. Differences between metals' self-diffusion were off by 0.50 eV, or 54% of their measured size. Most guests' measurements are of the triple product, which includes segregation, and were compared with the route's top over the guest in the perfect crystal. The median of three of our higher-energy boundaries stood for a polycrystal. Each was taken in its easiest direction, though a real polycrystal needs the harder ones too.", "clean_boundary": {"method": "r²SCAN", "crystal": "fcc", "sigma": 11, "disorientation_deg": 50.48, "energy_J_m2": 0.605, "excess_volume_A": 0.13, "work_of_separation_J_m2": 5.66, "roomiest_hole_radius_A": 2.08, "roomiest_hole_radius_in_the_bulk_A": 1.92, "repeat_in_coincidence_cells": 1, "found_by": "A search of 2,755 trials on interatomic potentials, ranked by the learned PET-MAD, varied the grains' slide, the boundary's number of atoms and its repeat, at the crystal's composition. r²SCAN relaxed the lowest candidates, and this is the lowest of those that ended soundly, or the simplest that ties with it."}, "in_the_perfect_crystal": [{"defect": "Mg on a site", "searched": {"PET-MAD": {"starts": 5, "forms": 1}, "r²SCAN": {"forms": 1}}, "forms": [{"form": "A", "Mg": {"neighbours_A": {"Ir": [2.73, 2.73, 2.73, 2.73, 2.73, 2.73, 2.73, 2.73, 2.73, 2.73, 2.73, 2.73]}, "next_atom_beyond_those_A": 3.82, "Voronoi_volume_A3": 14.4, "from_the_nearest_Ir_site_A": 0.0, "Bader_charge_e": 1.64}, "over_the_lowest_form_eV": {"r²SCAN": 0.0}}], "lowest_form_over_the_lowest_state_of_Mg_here_eV": {"r²SCAN": 0.0, "PBEsol": 0.0, "RPBE": 0.0}}, {"defect": "Mg in place of Ir, with one Ir vacancy", "searched": {"PET-MAD": {"starts": 20, "forms": 5, "paths": 14}, "r²SCAN": {"forms": 4, "paths": 2, "further_tops_looked_at": 1}}, "forms": [{"form": "A", "Mg": {"neighbours_A": {"Ir": [2.72, 2.72, 2.72, 2.72, 2.73, 2.73, 2.75, 2.75, 2.75, 2.75, 2.75, 2.79]}, "next_atom_beyond_those_A": 3.79, "Voronoi_volume_A3": 14.5, "from_the_nearest_Ir_site_A": 0.04, "Bader_charge_e": 1.65}, "emptiest_Ir_site_before_it_was_emptied": {"neighbours_A": {"Ir": [2.72, 2.72, 2.72, 2.72, 2.72, 2.72, 2.72, 2.72, 2.72, 2.72, 2.72, 2.72]}, "next_atom_beyond_those_A": 3.84, "Voronoi_volume_A3": 14.2}, "nearest_atom_to_that_site_now_A": 2.64, "Mg_to_that_A": 5.39, "over_the_lowest_form_eV": {"r²SCAN": 0.0}}, {"form": "B", "Mg": {"neighbours_A": {"Ir": [2.73, 2.73, 2.73, 2.73, 2.73, 2.73, 2.73, 2.73, 2.73, 2.73, 2.73, 2.73]}, "next_atom_beyond_those_A": 3.82, "Voronoi_volume_A3": 14.4, "from_the_nearest_Ir_site_A": 0.01, "Bader_charge_e": 1.64}, "emptiest_Ir_site_before_it_was_emptied": {"neighbours_A": {"Ir": [2.72, 2.72, 2.72, 2.72, 2.72, 2.72, 2.72, 2.72, 2.72, 2.72, 2.72, 2.72]}, "next_atom_beyond_those_A": 3.84, "Voronoi_volume_A3": 14.2}, "nearest_atom_to_that_site_now_A": 2.67, "Mg_to_that_A": 7.19, "over_the_lowest_form_eV": {"r²SCAN": 0.03}}, {"form": "C", "Mg": {"neighbours_A": {"Ir": [2.72, 2.72, 2.73, 2.73, 2.73, 2.73, 2.73, 2.73, 2.73, 2.73, 2.75, 2.75]}, "next_atom_beyond_those_A": 3.82, "Voronoi_volume_A3": 14.4, "from_the_nearest_Ir_site_A": 0.01, "Bader_charge_e": 1.64}, "emptiest_Ir_site_before_it_was_emptied": {"neighbours_A": {"Ir": [2.72, 2.72, 2.72, 2.72, 2.72, 2.72, 2.72, 2.72, 2.72, 2.72, 2.72, 2.72]}, "next_atom_beyond_those_A": 3.84, "Voronoi_volume_A3": 14.2}, "nearest_atom_to_that_site_now_A": 2.67, "Mg_to_that_A": 4.7, "over_the_lowest_form_eV": {"r²SCAN": 0.13}}, {"form": "D", "Mg": {"neighbours_A": {"Ir": [2.68, 2.68, 2.68, 2.68, 2.72, 2.72, 2.8, 2.8, 2.8, 2.8, 2.87]}, "next_atom_beyond_those_A": 3.67, "Voronoi_volume_A3": 16.0, "from_the_nearest_Ir_site_A": 0.16, "Bader_charge_e": 1.64}, "emptiest_Ir_site_before_it_was_emptied": {"neighbours_A": {"Ir": [2.72, 2.72, 2.72, 2.72, 2.72, 2.72, 2.72, 2.72, 2.72, 2.72, 2.72, 2.72]}, "next_atom_beyond_those_A": 3.84, "Voronoi_volume_A3": 14.2}, "nearest_atom_to_that_site_now_A": 2.56, "Mg_to_that_A": 2.56, "over_the_lowest_form_eV": {"r²SCAN": 0.13}}], "lowest_form_over_the_lowest_state_of_Mg_here_eV": {"r²SCAN": 1.59, "PBEsol": 1.84, "RPBE": 1.51}, "main_hops": [{"hop": 1, "between_forms": ["D", "D"], "atoms_that_move_A": [["Mg", 2.4]], "Mg_at_the_top": {"neighbours_A": {"Ir": [2.48, 2.48, 2.48, 2.48]}, "next_atom_beyond_those_A": 2.98, "Voronoi_volume_A3": 17.9, "Bader_charge_e": 1.63}, "top_over_its_two_ends_eV": {"r²SCAN": [0.8, 0.8]}, "top_over_the_lowest_form_eV": {"r²SCAN": 0.93}}, {"hop": 2, "between_forms": ["D", "C"], "atoms_that_move_A": [["Ir", 2.63]], "Ir_at_the_top": {"neighbours_A": {"Ir": [2.47, 2.48, 2.49, 2.51, 2.85, 2.92, 2.94, 2.97]}, "next_atom_beyond_those_A": 3.45, "Voronoi_volume_A3": 17.7, "Bader_charge_e": 0.06}, "top_over_its_two_ends_eV": {"r²SCAN": [2.53, 2.53]}, "top_over_the_lowest_form_eV": {"r²SCAN": 2.66}}], "lowest_route_in_any_direction": {"hops_in_a_repeat": 7, "repeat_A": 2.72, "highest_hop": 2, "migration_barrier_eV": {"r²SCAN": 2.66, "PBEsol": 2.75, "RPBE": 2.46}}}, {"defect": "Mg as an interstitial, or on a site beside an interstitial Ir atom", "not_calculated": "The learned potential put this defect's forms, and any routes that it found, over 1 eV above another's."}], "at_the_boundary": [{"defect": "Mg on a site", "searched": {"PET-MAD": {"starts": 20, "forms": 4}, "r²SCAN": {"forms": 3}}, "forms": [{"form": "A", "Mg": {"height_A": 0.0, "neighbours_A": {"Ir": [2.74, 2.74, 2.74, 2.74, 2.75, 2.75, 2.76, 2.77, 2.82, 2.83, 2.83, 2.83]}, "next_atom_beyond_those_A": 3.82, "Voronoi_volume_A3": 15.4, "from_the_nearest_Ir_site_A": 0.08, "Bader_charge_e": 1.65}, "over_the_lowest_form_eV": {"r²SCAN": 0.0}}], "lowest_form_over_the_lowest_state_of_Mg_here_eV": {"r²SCAN": 0.0, "PBEsol": 0.0, "RPBE": 0.0}}, {"defect": "Mg in place of Ir, with one Ir vacancy", "searched": {"PET-MAD": {"starts": 103, "forms": 87, "paths": 338}, "r²SCAN": {"forms": 12, "paths": 9, "further_tops_looked_at": 3}}, "forms": [{"form": "A", "Mg": {"height_A": 0.52, "neighbours_A": {"Ir": [2.59, 2.65, 2.65, 2.82, 2.82, 2.95, 2.95, 3.11, 3.24, 3.24]}, "next_atom_beyond_those_A": 3.33, "Voronoi_volume_A3": 18.8, "from_the_nearest_Ir_site_A": 0.78, "Bader_charge_e": 1.65}, "emptiest_Ir_site_before_it_was_emptied": {"height_A": 1.29, "neighbours_A": {"Ir": [2.58, 2.67, 2.67, 2.67, 2.67, 2.68, 2.72, 2.72, 2.76, 2.76, 2.8]}, "next_atom_beyond_those_A": 3.75, "Voronoi_volume_A3": 14.6}, "nearest_atom_to_that_site_now_A": 1.81, "Mg_to_that_A": 1.81, "over_the_lowest_form_eV": {"r²SCAN": 0.0}}, {"form": "B", "Mg": {"height_A": 1.24, "neighbours_A": {"Ir": [2.55, 2.63, 2.65, 2.7, 2.72, 2.77, 2.8, 2.83, 2.87, 2.95]}, "next_atom_beyond_those_A": 3.47, "Voronoi_volume_A3": 16.7, "from_the_nearest_Ir_site_A": 0.24, "Bader_charge_e": 1.63}, "emptiest_Ir_site_before_it_was_emptied": {"height_A": 1.29, "neighbours_A": {"Ir": [2.58, 2.67, 2.67, 2.67, 2.67, 2.68, 2.72, 2.72, 2.76, 2.76, 2.8]}, "next_atom_beyond_those_A": 3.75, "Voronoi_volume_A3": 14.6}, "nearest_atom_to_that_site_now_A": 2.49, "Mg_to_that_A": 2.49, "over_the_lowest_form_eV": {"r²SCAN": 0.45}}, {"form": "C", "Mg": {"height_A": 0.01, "neighbours_A": {"Ir": [2.73, 2.73, 2.74, 2.74, 2.75, 2.75, 2.77, 2.77, 2.82, 2.82, 2.83, 2.84]}, "next_atom_beyond_those_A": 3.78, "Voronoi_volume_A3": 15.3, "from_the_nearest_Ir_site_A": 0.08, "Bader_charge_e": 1.64}, "emptiest_Ir_site_before_it_was_emptied": {"height_A": 1.29, "neighbours_A": {"Ir": [2.58, 2.67, 2.67, 2.67, 2.67, 2.68, 2.72, 2.72, 2.76, 2.76, 2.8]}, "next_atom_beyond_those_A": 3.75, "Voronoi_volume_A3": 14.6}, "nearest_atom_to_that_site_now_A": 2.49, "Mg_to_that_A": 3.84, "over_the_lowest_form_eV": {"r²SCAN": 0.62}}, {"form": "D", "Mg": {"height_A": 0.05, "neighbours_A": {"Ir": [2.71, 2.71, 2.72, 2.74, 2.77, 2.79, 2.79, 2.79, 2.81, 2.82, 2.82]}, "next_atom_beyond_those_A": 3.81, "Voronoi_volume_A3": 16.3, "from_the_nearest_Ir_site_A": 0.07, "Bader_charge_e": 1.64}, "emptiest_Ir_site_before_it_was_emptied": {"height_A": 1.29, "neighbours_A": {"Ir": [2.58, 2.67, 2.67, 2.67, 2.67, 2.68, 2.72, 2.72, 2.76, 2.76, 2.8]}, "next_atom_beyond_those_A": 3.75, "Voronoi_volume_A3": 14.6}, "nearest_atom_to_that_site_now_A": 2.54, "Mg_to_that_A": 2.72, "over_the_lowest_form_eV": {"r²SCAN": 0.66}}, {"form": "E", "Mg": {"height_A": 0.0, "neighbours_A": {"Ir": [2.71, 2.71, 2.73, 2.74, 2.75, 2.75, 2.81, 2.81, 2.9, 2.91, 2.91]}, "next_atom_beyond_those_A": 3.68, "Voronoi_volume_A3": 17.1, "from_the_nearest_Ir_site_A": 0.19, "Bader_charge_e": 1.64}, "emptiest_Ir_site_before_it_was_emptied": {"height_A": 0.0, "neighbours_A": {"Ir": [2.72, 2.72, 2.74, 2.74, 2.74, 2.74, 2.76, 2.76, 2.76, 2.76, 2.8, 2.8]}, "next_atom_beyond_those_A": 3.9, "Voronoi_volume_A3": 15.0}, "nearest_atom_to_that_site_now_A": 2.55, "Mg_to_that_A": 2.55, "over_the_lowest_form_eV": {"r²SCAN": 0.66}}, {"form": "F", "Mg": {"height_A": 1.24, "neighbours_A": {"Ir": [2.56, 2.7, 2.7, 2.71, 2.72, 2.73, 2.75, 2.75, 2.75, 2.76, 2.78]}, "next_atom_beyond_those_A": 3.7, "Voronoi_volume_A3": 14.9, "from_the_nearest_Ir_site_A": 0.06, "Bader_charge_e": 1.64}, "emptiest_Ir_site_before_it_was_emptied": {"height_A": 1.29, "neighbours_A": {"Ir": [2.58, 2.67, 2.67, 2.67, 2.67, 2.68, 2.72, 2.72, 2.76, 2.76, 2.8]}, "next_atom_beyond_those_A": 3.75, "Voronoi_volume_A3": 14.6}, "nearest_atom_to_that_site_now_A": 2.51, "Mg_to_that_A": 3.71, "over_the_lowest_form_eV": {"r²SCAN": 0.71}}, {"form": "G", "Mg": {"height_A": 1.19, "neighbours_A": {"Ir": [2.54, 2.7, 2.7, 2.71, 2.71, 2.74, 2.78, 2.8, 2.82, 2.84]}, "next_atom_beyond_those_A": 3.55, "Voronoi_volume_A3": 16.5, "from_the_nearest_Ir_site_A": 0.15, "Bader_charge_e": 1.63}, "emptiest_Ir_site_before_it_was_emptied": {"height_A": 0.0, "neighbours_A": {"Ir": [2.72, 2.72, 2.74, 2.74, 2.74, 2.74, 2.76, 2.76, 2.76, 2.76, 2.8, 2.8]}, "next_atom_beyond_those_A": 3.9, "Voronoi_volume_A3": 15.0}, "nearest_atom_to_that_site_now_A": 2.62, "Mg_to_that_A": 2.62, "over_the_lowest_form_eV": {"r²SCAN": 0.94}}], "lowest_form_over_the_lowest_state_of_Mg_here_eV": {"r²SCAN": 0.93, "PBEsol": 1.12, "RPBE": 0.88}, "main_hops": [{"hop": 1, "between_forms": ["B", "B"], "atoms_that_move_A": [["Mg", 2.26]], "Mg_at_the_top": {"height_A": 1.06, "neighbours_A": {"Ir": [2.49, 2.52, 2.59, 2.67, 2.68, 2.94, 2.94, 3.06, 3.07]}, "next_atom_beyond_those_A": 3.57, "Voronoi_volume_A3": 17.9, "Bader_charge_e": 1.63}, "top_over_its_two_ends_eV": {"r²SCAN": [0.22, 0.22]}, "top_over_the_lowest_form_eV": {"r²SCAN": 0.68}}, {"hop": 2, "between_forms": ["G", "D"], "atoms_that_move_A": [["Mg", 2.58]], "Mg_at_the_top": {"height_A": 0.71, "neighbours_A": {"Ir": [2.44, 2.47, 2.48, 2.57, 2.88, 2.9, 2.9]}, "next_atom_beyond_those_A": 3.43, "Voronoi_volume_A3": 18.4, "Bader_charge_e": 1.62}, "top_over_its_two_ends_eV": {"r²SCAN": [0.76, 1.04]}, "top_over_the_lowest_form_eV": {"r²SCAN": 1.7}}, {"hop": 3, "between_forms": ["A", "F"], "atoms_that_move_A": [["Ir", 2.66]], "Ir_at_the_top": {"height_A": 1.02, "neighbours_A": {"Ir": [2.5, 2.55, 2.61, 2.7, 2.75, 2.88, 3.06], "Mg": [2.52]}, "next_atom_beyond_those_A": 3.29, "Voronoi_volume_A3": 17.3, "Bader_charge_e": -0.17}, "top_over_its_two_ends_eV": {"r²SCAN": [1.79, 1.08]}, "top_over_the_lowest_form_eV": {"r²SCAN": 1.79}}, {"hop": 4, "between_forms": ["B", "F"], "atoms_that_move_A": [["Ir", 2.41]], "Ir_at_the_top": {"height_A": 0.05, "neighbours_A": {"Ir": [2.5, 2.56, 2.58, 2.83, 2.89, 2.96], "Mg": [2.94]}, "next_atom_beyond_those_A": 3.28, "Voronoi_volume_A3": 18.6, "Bader_charge_e": 0.0}, "top_over_its_two_ends_eV": {"r²SCAN": [1.42, 1.16]}, "top_over_the_lowest_form_eV": {"r²SCAN": 1.87}}, {"hop": 5, "between_forms": ["B", "one that isn't listed"], "atoms_that_move_A": [["Ir", 2.68]], "Ir_at_the_top": {"height_A": 0.76, "neighbours_A": {"Ir": [2.42, 2.42, 2.46, 2.62, 2.8, 2.86, 2.87]}, "next_atom_beyond_those_A": 3.39, "Voronoi_volume_A3": 17.9, "Bader_charge_e": 0.03}, "top_over_the_lowest_form_eV": {"r²SCAN": 2.72}}, {"hop": 6, "between_forms": ["one that isn't listed", "one that isn't listed"], "atoms_that_move_A": [["Ir", 2.76]], "Ir_at_the_top": {"height_A": 0.73, "neighbours_A": {"Ir": [2.39, 2.48, 2.49]}, "next_atom_beyond_those_A": 2.81, "Voronoi_volume_A3": 18.6, "Bader_charge_e": 0.1}, "top_over_the_lowest_form_eV": {"r²SCAN": 2.8}}, {"hop": 7, "between_forms": ["E", "C"], "atoms_that_move_A": [["Ir", 2.77]], "Ir_at_the_top": {"height_A": 0.67, "neighbours_A": {"Ir": [2.38, 2.47, 2.49]}, "next_atom_beyond_those_A": 2.83, "Voronoi_volume_A3": 18.7, "Bader_charge_e": 0.02}, "top_over_its_two_ends_eV": {"r²SCAN": [2.17, 2.21]}, "top_over_the_lowest_form_eV": {"r²SCAN": 2.83}}], "lowest_route_along_[1-10]": {"hops_in_a_repeat": 5, "repeat_A": {"[1-10]": 2.72, "[33-2]": 0.0}, "highest_hop": 4, "migration_barrier_eV": {"r²SCAN": 1.87, "PBEsol": 1.88, "RPBE": 1.73}}, "lowest_route_along_[33-2]": {"hops_in_a_repeat": 13, "repeat_A": {"[1-10]": 1.36, "[33-2]": 4.51}, "highest_hop": 7, "migration_barrier_eV": {"r²SCAN": 2.83, "PBEsol": 2.93, "RPBE": 2.61}}}, {"defect": "Mg as an interstitial, or on a site beside an interstitial Ir atom", "not_calculated": "The learned potential put this defect's forms, and any routes that it found, over 1 eV above another's."}], "result": {"in the perfect crystal": {"carried_in_r²SCAN_by": "Mg in place of Ir, with one Ir vacancy", "activation_energy_eV": {"r²SCAN": 4.26, "PBEsol": 4.59, "RPBE": 3.97}}, "along [1-10]": {"carried_in_r²SCAN_by": "Mg in place of Ir, with one Ir vacancy", "activation_energy_eV": {"r²SCAN": 2.8, "PBEsol": 3.0, "RPBE": 2.61}}, "along [33-2]": {"carried_in_r²SCAN_by": "Mg in place of Ir, with one Ir vacancy", "activation_energy_eV": {"r²SCAN": 3.76, "PBEsol": 4.05, "RPBE": 3.49}}, "segregation_energy_eV_negative_if_bound": {"r²SCAN": -0.21, "PBEsol": -0.24, "RPBE": -0.23}, "easiest_top_over_the_lowest_state_in_the_perfect_crystal_eV": {"r²SCAN": 2.58, "PBEsol": 2.76, "RPBE": 2.37}, "easiest_direction_less_the_perfect_crystal_eV": {"r²SCAN": -1.46, "PBEsol": -1.59, "RPBE": -1.36}, "agreement": "The methods agree on the sign. In r²SCAN, PBEsol and RPBE the activation energy is lower along the boundary. They span 0.23 eV, or 14% of the largest.", "with_the_segregation_energy_counted": {"about": "That difference plus the segregation energy is the change in the activation energy of the flux of Mg, while it's dilute and in equilibrium with the perfect crystal. A strongly bound one soon fills its sites, and then gains less.", "easiest_direction_less_the_perfect_crystal_eV": {"r²SCAN": -1.67, "PBEsol": -1.83, "RPBE": -1.6}, "agreement": "The methods agree on the sign. In r²SCAN, PBEsol and RPBE that flux has a lower activation energy along the boundary. They span 0.23 eV, or 13% of the largest."}, "log10_rates": {"about": "The common logarithm of (kT/h) exp(−E/kT), per second, with that activation energy as E. The prefactor is assumed, and entropies and correlation are left out, so it may be off by a few powers of ten.", "at_100_C": {"easiest direction": {"r²SCAN": -24.9, "PBEsol": -27.6, "RPBE": -22.4, "spread": 5.2}, "perfect crystal": {"r²SCAN": -44.6, "PBEsol": -49.1, "RPBE": -40.7, "spread": 8.4}}, "at_400_C": {"easiest direction": {"r²SCAN": -7.8, "PBEsol": -9.3, "RPBE": -6.4, "spread": 2.9}, "perfect crystal": {"r²SCAN": -18.7, "PBEsol": -21.2, "RPBE": -16.6, "spread": 4.6}}}}, "structures": {"of": "Mg in place of Ir, with one Ir vacancy, at the boundary, relaxed in r²SCAN", "cell_A": [[9.5158, -4.5086, 0.0], [0.0, 9.0173, 0.0], [0.0, 0.0, 25.7641]], "boundary_at_z_A": 12.88, "symbols": "Ir Ir Ir Ir Ir Ir Ir Ir Ir Ir Ir Ir Ir Ir Ir Ir Ir Ir Ir Ir Ir Ir Ir Ir Ir Ir Ir Ir Ir Ir Ir Ir Ir Ir Ir Ir Ir Ir Ir Ir Ir Ir Ir Ir Ir Ir Ir Ir Ir Ir Ir Ir Ir Ir Ir Ir Ir Ir Ir Ir Ir Ir Ir Ir Ir Ir Ir Ir Ir Ir Ir Ir Ir Ir Ir Ir Ir Ir Ir Ir Ir Ir Ir Ir Ir Ir Ir Ir Ir Ir Ir Ir Ir Ir Ir Ir Ir Ir Ir Ir Ir Ir Ir Ir Ir Ir Ir Ir Ir Ir Ir Ir Ir Ir Ir Ir Ir Ir Ir Ir Ir Ir Ir Ir Ir Ir Ir Ir Ir Ir Ir Ir Ir Ir Ir Ir Ir Ir Ir Ir Ir Ir Ir Ir Ir Ir Ir Ir Ir Ir Ir Ir Mg", "lowest_form_A": [[0.68, 2.23, 0.0], [2.04, 0.2, 1.29], [2.04, 0.2, 24.47], [2.04, 6.74, 0.0], [3.4, 4.71, 1.29], [3.4, 4.71, 24.47], [3.4, 2.23, 0.0], [4.76, 0.2, 1.29], [4.76, 0.2, 24.47], [4.76, 6.74, 0.0], [6.12, 4.71, 1.29], [6.12, 4.71, 24.47], [6.12, 2.23, 0.0], [7.48, 0.2, 1.29], [7.48, 0.2, 24.47], [7.48, 6.74, 0.0], [8.84, 4.71, 1.29], [8.84, 4.71, 24.47], [8.84, 2.23, 0.0], [10.2, 0.2, 1.29], [10.2, 0.2, 24.47], [2.04, 2.67, 2.35], [0.68, 0.62, 3.56], [3.39, 3.07, 4.7], [2.04, 1.03, 5.88], [2.04, 3.49, 7.04], [0.69, 1.44, 8.2], [3.38, 3.9, 9.36], [2.04, 1.87, 10.58], [3.45, 2.24, 12.89], [2.04, 1.88, 15.18], [3.38, 3.9, 16.4], [0.69, 1.45, 17.57], [2.04, 3.49, 18.73], [2.04, 1.03, 19.89], [3.4, 3.07, 21.06], [0.68, 0.62, 22.2], [2.04, 2.67, 23.42], [3.4, 7.18, 2.35], [2.04, 5.13, 3.56], [4.76, 7.58, 4.7], [3.4, 5.53, 5.88], [3.4, 7.99, 7.02], [2.04, 5.95, 8.23], [4.76, 8.4, 9.33], [3.38, 6.33, 10.56], [3.42, 8.83, 11.58], [4.73, 6.76, 12.89], [3.42, 8.83, 14.19], [3.38, 6.32, 15.2], [4.76, 8.39, 16.43], [2.04, 5.95, 17.53], [3.4, 7.99, 18.74], [3.4, 5.53, 19.89], [4.76, 7.58, 21.06], [2.04, 5.13, 22.2], [3.4, 7.18, 23.42], [4.76, 2.67, 2.35], [3.4, 0.62, 3.56], [6.11, 3.07, 4.71], [4.76, 1.02, 5.87], [4.76, 3.48, 7.03], [3.39, 1.44, 8.2], [6.12, 3.9, 9.33], [4.74, 1.86, 10.54], [4.75, 4.29, 11.6], [6.13, 2.28, 12.88], [4.73, 4.3, 14.16], [4.74, 1.87, 15.22], [6.11, 3.9, 16.43], [3.39, 1.45, 17.57], [4.75, 3.49, 18.73], [4.76, 1.03, 19.9], [6.11, 3.07, 21.05], [3.4, 0.62, 22.2], [4.76, 2.67, 23.42], [6.12, 7.18, 2.35], [4.76, 5.13, 3.56], [7.48, 7.58, 4.71], [6.12, 5.53, 5.87], [6.12, 7.99, 7.02], [4.76, 5.94, 8.2], [7.48, 8.41, 9.33], [6.11, 6.35, 10.55], [6.11, 8.82, 11.59], [7.47, 6.79, 12.88], [6.12, 8.82, 14.18], [6.12, 6.35, 15.22], [7.48, 8.41, 16.43], [4.76, 5.94, 17.56], [6.12, 7.99, 18.74], [6.12, 5.53, 19.89], [7.49, 7.58, 21.05], [4.76, 5.13, 22.2], [6.12, 7.18, 23.42], [7.48, 2.67, 2.35], [6.12, 0.62, 3.56], [8.84, 3.07, 4.7], [7.48, 1.02, 5.87], [7.48, 3.48, 7.02], [6.11, 1.43, 8.2], [8.84, 3.89, 9.33], [7.48, 1.84, 10.55], [7.49, 4.31, 11.59], [8.87, 2.25, 12.89], [7.48, 4.31, 14.18], [7.48, 1.84, 15.22], [8.84, 3.89, 16.43], [6.11, 1.43, 17.56], [7.48, 3.48, 18.74], [7.48, 1.02, 19.89], [8.84, 3.07, 21.06], [6.12, 0.62, 22.2], [7.48, 2.67, 23.42], [8.84, 7.18, 2.35], [7.48, 5.13, 3.56], [10.2, 7.58, 4.7], [8.84, 5.54, 5.87], [8.84, 7.99, 7.03], [7.48, 5.94, 8.2], [10.22, 8.4, 9.36], [8.85, 6.37, 10.54], [8.84, 8.8, 11.6], [10.15, 6.75, 12.89], [8.87, 8.81, 14.17], [8.86, 6.38, 15.22], [10.22, 8.41, 16.4], [7.48, 5.94, 17.56], [8.84, 8.0, 18.73], [8.84, 5.53, 19.89], [10.2, 7.58, 21.06], [7.48, 5.13, 22.2], [8.84, 7.18, 23.42], [10.2, 2.67, 2.35], [8.84, 0.62, 3.56], [11.55, 3.07, 4.7], [10.2, 1.02, 5.88], [10.19, 3.48, 7.02], [8.84, 1.44, 8.2], [11.56, 3.89, 9.34], [10.21, 1.82, 10.56], [10.18, 4.32, 11.58], [11.56, 2.45, 12.89], [10.18, 4.32, 14.18], [10.22, 1.82, 15.2], [11.56, 3.9, 16.42], [8.84, 1.44, 17.56], [10.2, 3.48, 18.74], [10.2, 1.03, 19.89], [11.56, 3.07, 21.06], [8.84, 0.62, 22.2], [10.2, 2.67, 23.42], [2.04, 4.42, 12.36]], "top_of_the_easiest_route_A": [[0.68, 2.23, 0.0], [2.04, 0.2, 1.29], [2.04, 0.2, 24.47], [2.04, 6.74, 0.0], [3.4, 4.71, 1.29], [3.4, 4.71, 24.47], [3.4, 2.23, 0.0], [4.76, 0.2, 1.29], [4.76, 0.2, 24.47], [4.76, 6.74, 0.0], [6.12, 4.71, 1.29], [6.12, 4.71, 24.47], [6.12, 2.23, 0.0], [7.48, 0.2, 1.29], [7.48, 0.2, 24.47], [7.48, 6.74, 0.0], [8.84, 4.71, 1.29], [8.84, 4.71, 24.47], [8.84, 2.23, 0.0], [10.2, 0.2, 1.29], [10.2, 0.2, 24.47], [2.04, 2.67, 2.35], [0.68, 0.62, 3.56], [3.39, 3.07, 4.69], [2.04, 1.02, 5.87], [2.03, 3.48, 7.03], [0.69, 1.43, 8.2], [3.42, 3.9, 9.3], [2.05, 1.85, 10.53], [3.42, 2.2, 12.91], [2.18, 4.32, 14.16], [2.06, 1.87, 15.2], [3.44, 3.89, 16.43], [0.7, 1.42, 17.56], [2.05, 3.48, 18.73], [2.05, 1.02, 19.9], [3.41, 3.07, 21.07], [0.68, 0.62, 22.2], [2.04, 2.67, 23.42], [3.4, 7.18, 2.35], [2.04, 5.13, 3.56], [4.75, 7.58, 4.7], [3.4, 5.53, 5.88], [3.39, 7.99, 7.02], [2.03, 5.94, 8.23], [4.75, 8.42, 9.33], [3.42, 6.35, 10.54], [3.39, 8.83, 11.6], [4.76, 6.87, 12.88], [3.41, 8.82, 14.18], [3.42, 6.35, 15.22], [4.77, 8.4, 16.43], [2.04, 5.94, 17.56], [3.4, 7.99, 18.74], [3.4, 5.53, 19.89], [4.76, 7.58, 21.06], [2.04, 5.13, 22.2], [3.4, 7.18, 23.42], [4.76, 2.67, 2.34], [3.4, 0.62, 3.56], [6.11, 3.07, 4.7], [4.75, 1.02, 5.86], [4.76, 3.48, 7.01], [3.39, 1.45, 8.19], [6.09, 3.89, 9.33], [4.73, 1.9, 10.56], [6.15, 2.18, 12.89], [4.82, 4.37, 12.83], [4.77, 1.86, 15.23], [6.1, 3.89, 16.42], [3.41, 1.44, 17.58], [4.76, 3.48, 18.74], [4.76, 1.02, 19.9], [6.12, 3.07, 21.07], [3.4, 0.62, 22.2], [4.76, 2.67, 23.42], [6.12, 7.18, 2.35], [4.76, 5.13, 3.56], [7.48, 7.58, 4.71], [6.12, 5.53, 5.87], [6.11, 7.99, 7.02], [4.75, 5.96, 8.23], [7.46, 8.39, 9.34], [6.1, 6.35, 10.55], [6.1, 8.83, 11.59], [7.48, 6.77, 12.88], [6.13, 8.82, 14.17], [6.11, 6.35, 15.23], [7.48, 8.4, 16.43], [4.76, 5.95, 17.54], [6.13, 7.99, 18.74], [6.12, 5.53, 19.89], [7.49, 7.58, 21.06], [4.76, 5.13, 22.2], [6.12, 7.18, 23.42], [7.48, 2.67, 2.35], [6.12, 0.62, 3.56], [8.82, 3.07, 4.72], [7.47, 1.03, 5.87], [7.47, 3.48, 7.03], [6.1, 1.43, 8.19], [8.82, 3.9, 9.34], [7.46, 1.86, 10.53], [7.37, 4.31, 11.61], [8.85, 2.25, 12.87], [7.39, 4.31, 14.16], [7.48, 1.86, 15.23], [8.83, 3.89, 16.42], [6.12, 1.44, 17.58], [7.48, 3.48, 18.74], [7.48, 1.02, 19.9], [8.83, 3.07, 21.05], [6.12, 0.62, 22.2], [7.48, 2.67, 23.42], [8.84, 7.18, 2.35], [7.47, 5.13, 3.56], [10.2, 7.58, 4.71], [8.84, 5.54, 5.87], [8.82, 7.99, 7.01], [7.48, 5.94, 8.21], [10.18, 8.39, 9.33], [8.85, 6.36, 10.56], [8.82, 8.81, 11.58], [10.19, 6.79, 12.88], [8.87, 8.81, 14.16], [8.85, 6.35, 15.22], [10.21, 8.39, 16.42], [7.49, 5.94, 17.56], [8.85, 7.99, 18.74], [8.84, 5.53, 19.89], [10.21, 7.58, 21.05], [7.48, 5.13, 22.2], [8.84, 7.18, 23.42], [10.19, 2.67, 2.35], [8.83, 0.62, 3.56], [11.55, 3.07, 4.7], [10.19, 1.02, 5.88], [10.19, 3.48, 7.02], [8.82, 1.43, 8.21], [11.56, 3.87, 9.34], [10.18, 1.85, 10.55], [10.18, 4.31, 11.6], [11.57, 2.28, 12.9], [10.18, 4.3, 14.17], [10.21, 1.83, 15.21], [11.57, 3.88, 16.43], [8.84, 1.42, 17.56], [10.2, 3.48, 18.74], [10.2, 1.02, 19.89], [11.56, 3.07, 21.06], [8.84, 0.62, 22.2], [10.2, 2.67, 23.42], [2.14, 4.3, 11.61]]}, "run_times": ["search for forms and paths on the learned potential PET-MAD, 11 runs (107 to 154 atoms): 2 to 2,163 s each on 8 vCPUs (AMD EPYC, Intel Xeon).", "search for forms and paths on the learned potential PET-MAD, 2 runs (153 to 155 atoms): 2,590 to 5,900 s each on 16 vCPUs (AMD EPYC, Intel Xeon).", "force constants on the learned potential PET-MAD, from which DFT's optimiser starts, 9 runs (153 to 154 atoms): 43 to 199 s each on 8 vCPUs (AMD EPYC, Intel Xeon).", "r²SCAN relaxations of forms, paths and saddles in the DFT code, 10 runs (153 to 154 atoms): 17 to 91 s each on one H100.", "r²SCAN single point, with a search for lower electronic states, in the DFT code, 22 runs (107 to 154 atoms): 41 to 92 s each on one H100.", "PBEsol stresses of the perfect crystal, for its lattice, in the DFT code (1 atoms): 5 s on 16 vCPUs (AMD EPYC).", "PBEsol single point, with a search for lower electronic states, in the DFT code, 5 runs (153 to 154 atoms): 27 to 33 s each on one H100.", "RPBE stresses of the perfect crystal, for its lattice, in the DFT code (1 atoms): 5 s on 16 vCPUs (AMD EPYC).", "RPBE single point, with a search for lower electronic states, in the DFT code, 5 runs (153 to 154 atoms): 26 to 38 s each on one H100.", "r²SCAN single point, with a search for lower electronic states, in the DFT code, 2 runs (108 to 154 atoms): 49 to 67 s each on one H200.", "PBEsol single point, with a search for lower electronic states, in the DFT code (154 atoms): 23 s on one H200.", "RPBE single point, with a search for lower electronic states, in the DFT code (154 atoms): 34 s on one H200.", "r²SCAN relaxations of forms, paths and saddles in the DFT code, 6 runs (107 to 108 atoms): 341 to 806 s each on 8 vCPUs (AMD EPYC, AMD EPYC 9755, Intel Xeon).", "PBEsol single point, with a search for lower electronic states, in the DFT code, 5 runs (107 to 108 atoms): 218 to 272 s each on 8 vCPUs (AMD EPYC, AMD EPYC 9755).", "RPBE single point, with a search for lower electronic states, in the DFT code, 5 runs (107 to 108 atoms): 241 to 415 s each on 8 vCPUs (AMD EPYC, AMD EPYC 9755)."]}